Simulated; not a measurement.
{"formula": "Y2Ag3Ga", "space_group": "Pmm2", "property": "orbital make-up of the electronic states", "method": {"name": "r²SCAN, with Löwdin's projections of the states", "program": "our DFT code", "known_error": "In our tests on 61 crystals, our DFT code and VASP agreed within 0.05 eV on a centre and 1 point on a share nine times in ten, but another choice of orbitals often changes a share by 10 to 60% of itself, and typically moves a centre by 0.1 eV, or by 0.3 for an early metal's d and 0.7 for a metal's p."}, "notes": ["Our DFT code projects the states on free atoms' orbitals, made orthogonal by Löwdin's method, and our own script averages over energy, so counts and shares are approximate.", "A shell's centre is the mean energy of the middle 80% of its filled states, over all its element's atoms, and its marks are the means around their 10% and 90% points. Its count includes its share of the bonds, so a formally empty shell has one too.", "Energies are from the Fermi level, and states are counted down to −12 eV, or −17 for Y 4d, Ga 4s and Ga 4p. A shell may have gaps between its marks, so its centre is a mean and needn't be a level. Weight in a distant band can pull a mark far out, and the centre too.", "Densities of states are of both spins, and are converged to about 5%, except beside narrow peaks and in dips. Those at the Fermi level are averaged over about 0.1 eV, so beside a steep edge they take in its tail.", "The rest of the states lies in shells that aren't named, such as most elements' outer s, or in no orbital, as between the atoms. Most metals' empty p shells aren't projected on, so their neighbours' counts and shares take in part of that weight.", "The d shell of Y is wide enough to take in part of the neighbours' states, so its weight in the filled states and at the Fermi level can be too high."], "values": {"filled_shells": {"Y 4d": {"electrons_per_atom": 2.1, "centre_eV": -2.17, "lower_mark_eV": -5.8, "upper_mark_eV": -0.3}, "Ag 4d": {"electrons_per_atom": 9.7, "centre_eV": -5.16, "lower_mark_eV": -5.9, "upper_mark_eV": -4.2}, "Ga 4s": {"electrons_per_atom": 1.3, "centre_eV": -6.44, "lower_mark_eV": -8.0, "upper_mark_eV": -2.5}, "Ga 4p": {"electrons_per_atom": 2.6, "centre_eV": -2.16, "lower_mark_eV": -5.5, "upper_mark_eV": -0.4}}, "states_at_the_fermi_level_per_eV_per_atom": 0.5, "mean_states_per_eV_per_atom_in_ranges_from_the_fermi_level": {"−1.5 to 0 eV": 0.5, "−0.3 to 0 eV": 0.56, "0 to 0.3 eV": 0.5, "0 to 1.5 eV": 0.61}, "shares_at_the_fermi_level_percent": {"Y 4d": 53, "Ga 4p": 16, "Ag 4d": 4, "Ga 4s": 1, "the rest": 26}, "states_at_the_fermi_level_per_eV_per_atom_of_its_element": {"Y 4d": 0.79, "Ag 4d": 0.043, "Ga 4s": 0.037, "Ga 4p": 0.48}}, "structure": {"cell": {"a": 3.464, "b": 4.574, "c": 8.158}, "sites": [["Y", "1a", 0, 0, 0], ["Y", "1b", 0, 0.5, 0.4977], ["Ag", "1c", 0.5, 0, 0.3241], ["Ag", "1c", 0.5, 0, 0.6609], ["Ag", "1d", 0.5, 0.5, 0.843], ["Ga", "1d", 0.5, 0.5, 0.1679]], "relaxed_in": "r²SCAN", "starting_structure": "a guess, made by putting other elements into a known structure and scaling its cell"}, "ground_state": {"method": "r²SCAN", "program": "our DFT code", "energy_above_hull_meV_per_atom": 48, "magnetic_order": "none"}, "notes_on_the_results": {"notes": ["Within 1.5 eV of the Fermi level the density of states, per eV and atom and averaged over about 0.1 eV, is highest (0.86) at +0.55 eV. It stays above half of that from −1.08 to +1.48 eV. Within 1.5 eV of the Fermi level it is lowest (0.33) at the lower end of that range."]}, "run_times": {"this_property": ["Our DFT code, r²SCAN single point with density of states (6 atoms, 400 k-points, 2,128-point k-mesh for the density of states): 34 s on 16 vCPUs (AMD EPYC)."]}}